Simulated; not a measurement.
{"series": "Wet etching by H₃PO₄ with H₃O⁺, with 3 further water molecules: Si–NHSiH₃, with NH₂ or F on the centre", "what_changes": "the number of F groups on the centre", "about": "These values are gathered from the members' own records, and the series may have further members that aren't given here. A pair of members is compared in the methods that have both. The methods disagree on it if two put it in opposite orders, each by more than any stated margin, and it's otherwise too close to tell if one is within that margin. Signs are counted likewise. A percentage is null where the mean size is within the margin. Agreement between methods doesn't show that they're right.", "quantities": [{"quantity": "the free-energy barrier at 25 °C, in kJ/mol, as the largest rise from the separate reactants, their complex or an intermediate", "methods_and_checks": ["Each cluster is a free molecule, whose name gives the bond that breaks after a dash, or as atoms 1 and 2 of its SMILES, and one step's rate isn't a film's etch rate. The functionals' values are def2-TZVPD single points by PySCF 2.15.1, in SMD water unless another continuum is named, on B3LYP-D4's structures, which a learned potential proposed, and with B3LYP-D4's vibrations. Any CCSD(T) is Psi4 1.11's DLPNO, with MP2's correction to the basis limit and ωB97M-V's solvation. The separate reactants are the cluster alone, and the etchant with its waters, each at 1 mol/L but for water, which is pure. Every method's barrier is along the path whose top is the lowest found by ωB97M-V, though it may start from a minimum beside that path, and every method's highest free energy is on that same path, which needn't be the lowest by the other methods. These calculations missed their check against measurements. ωB97M-V's barriers are 13 kJ/mol (17%) off on average for molecules in water, and order 49 of 53 clearly different pairs rightly, but its differences are about as far off as the measured ones are large. Against films' etch rates it's 27 kJ/mol (30%) off for Si, Ge and their compounds, and 44 (54%) too low for metals' oxides. It orders only 24 of 35 clear pairs of films rightly, and wrongly makes nitride faster than silica in dilute HF, and Ge slower than Si in H₂O₂.", "The etchant's parts start together, and the cost of bringing them together from a dilute bath is left out."]}, {"quantity": "the path's highest free energy above the separate reactants at 25 °C, in kJ/mol", "methods_and_checks": ["Each cluster is a free molecule, whose name gives the bond that breaks after a dash, or as atoms 1 and 2 of its SMILES, and one step's rate isn't a film's etch rate. The functionals' values are def2-TZVPD single points by PySCF 2.15.1, in SMD water unless another continuum is named, on B3LYP-D4's structures, which a learned potential proposed, and with B3LYP-D4's vibrations. Any CCSD(T) is Psi4 1.11's DLPNO, with MP2's correction to the basis limit and ωB97M-V's solvation. The separate reactants are the cluster alone, and the etchant with its waters, each at 1 mol/L but for water, which is pure. Every method's barrier is along the path whose top is the lowest found by ωB97M-V, though it may start from a minimum beside that path, and every method's highest free energy is on that same path, which needn't be the lowest by the other methods. These calculations missed their check against measurements. ωB97M-V's barriers are 13 kJ/mol (17%) off on average for molecules in water, and order 49 of 53 clearly different pairs rightly, but its differences are about as far off as the measured ones are large. Against films' etch rates it's 27 kJ/mol (30%) off for Si, Ge and their compounds, and 44 (54%) too low for metals' oxides. It orders only 24 of 35 clear pairs of films rightly, and wrongly makes nitride faster than silica in dilute HF, and Ge slower than Si in H₂O₂.", "The etchant's parts start together, and the cost of bringing them together from a dilute bath is left out."], "members": [{"member": "Si(NH₂)₃–NHSiH₃", "ωB97M-V": -17.9, "PBE0-D3(BJ)": -22.7, "r²SCAN-D4": -18.6, "LC-ωPBE-D3(BJ)": -21.6, "ωB97M-V in C-PCM": -12.3}, {"member": "Si(NH₂)₂F–NHSiH₃", "ωB97M-V": -1.7, "PBE0-D3(BJ)": -4.4, "r²SCAN-D4": -4.8, "LC-ωPBE-D3(BJ)": 0.2, "ωB97M-V in C-PCM": 7.9}, {"member": "Si(NH₂)F₂–NHSiH₃", "ωB97M-V": 32.7, "PBE0-D3(BJ)": 24.1, "r²SCAN-D4": 26.4, "LC-ωPBE-D3(BJ)": 35.1, "ωB97M-V in C-PCM": 31.3}, {"member": "SiF₃–NHSiH₃", "ωB97M-V": 46.0, "PBE0-D3(BJ)": 42.3, "r²SCAN-D4": 40.0, "LC-ωPBE-D3(BJ)": 45.4, "ωB97M-V in C-PCM": 71.5}], "agreement": {"margin": 4.0, "all methods": {"on_each_member's_sign": {"agree": 3, "disagree": 1}, "on_each_pair's_order": {"agree": 6, "disagree": 0}}, "PBE0-D3(BJ) against ωB97M-V": {"on_each_member's_sign": {"agree": 3, "disagree": 0, "too_close_to_tell": 1}, "on_each_pair's_order": {"agree": 6, "disagree": 0}, "mean_difference": -4.95, "mean_absolute_difference_as_percent_of_the_mean_size": 20.1, "mean_absolute_difference_in_changes_between_members_as_percent_of_their_mean_size": 8.3}, "r²SCAN-D4 against ωB97M-V": {"on_each_member's_sign": {"agree": 3, "disagree": 0, "too_close_to_tell": 1}, "on_each_pair's_order": {"agree": 6, "disagree": 0}, "mean_difference": -4.03, "mean_absolute_difference_as_percent_of_the_mean_size": 16.4, "mean_absolute_difference_in_changes_between_members_as_percent_of_their_mean_size": 8.7}, "LC-ωPBE-D3(BJ) against ωB97M-V": {"on_each_member's_sign": {"agree": 3, "disagree": 0, "too_close_to_tell": 1}, "on_each_pair's_order": {"agree": 6, "disagree": 0}, "mean_difference": 0.0, "mean_absolute_difference_as_percent_of_the_mean_size": 8.7, "mean_absolute_difference_in_changes_between_members_as_percent_of_their_mean_size": 9.2}, "ωB97M-V in C-PCM against ωB97M-V": {"on_each_member's_sign": {"agree": 3, "disagree": 0, "too_close_to_tell": 1}, "on_each_pair's_order": {"agree": 6, "disagree": 0}, "mean_difference": 9.82, "mean_absolute_difference_as_percent_of_the_mean_size": 42.8, "mean_absolute_difference_in_changes_between_members_as_percent_of_their_mean_size": 37.5}}}]}